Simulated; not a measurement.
{"formula": "AgCu2F8", "space_group": "P2_1/c", "property": "effective masses", "method": {"name": "r²SCAN without spin–orbit coupling or phonons, as the bare bands' conductivity masses, averaged over each edge's carriers at 300 K", "program": "The DFT code and BoltzTraP2 26.3.1"}, "notes": ["A carrier's mass is the harmonic mean over directions.", "The distance to the next band is the least at one k-point, among the states within 0.1 eV of the edge.", "The moments are held in their order, which a real crystal may have lost at 300 K. Another order, even of nearly the same energy, can halve or double a heavy mass.", "Values are capped at 50 mₑ. A heavier mass is only rough, and the interpolation's noise can make it far too light.", "The remaining notes are on the crystal's structure and ground state.", "r²SCAN can choose the wrong magnetic order, or give one to a crystal that really has none."], "caution": "Some of these results are doubtful; see the notes after them.", "structure": {"cell": {"a": 5.097, "b": 10.473, "c": 6.442, "beta": 127.36}, "sites": [["Ag", "2a", 0, 0, 0], ["Cu", "4e", 0.2786, 0.1871, 0.5478], ["F", "4e", -0.0034, 0.7165, 0.724], ["F", "4e", 0.1028, 0.0443, 0.3603], ["F", "4e", 0.4513, 0.1755, 0.2387], ["F", "4e", 0.4565, 0.5909, 0.6706]], "relaxed_in": "r²SCAN", "starting_structure": "a guess, made by putting other elements into another crystal's structure, and relaxing or resizing it with learned potentials"}, "values": {"electron_mass_mₑ": 15, "electron_masses_by_direction_mₑ": {"at 13° from the normal to the ab plane": 5.1, "along b": "over 50", "at 13° from a": "over 50"}, "electron_density_of_states_mass_mₑ": 14, "effective_density_of_conduction_states_at_300_K_per_cm3": 1.4e+21, "distance_to_the_next_conduction_band_of_its_spin_eV": 0.0, "hole_mass_mₑ": 14, "hole_masses_by_direction_mₑ": {"at 11° from the normal to the ab plane": 9.0, "along b": 11, "at 11° from a": "over 50"}, "hole_density_of_states_mass_mₑ": 10, "effective_density_of_valence_states_at_300_K_per_cm3": 8e+20, "distance_to_the_next_valence_band_of_its_spin_eV": 0.0}, "ground_state": {"method": "r²SCAN", "program": "dft", "energy_above_hull_meV_per_atom": 107, "magnetic_order": "antiferromagnetic"}, "notes_on_the_results": {"notes": ["Electrons: 5.10 mₑ at 13° from the normal to the ab plane, 180 along b and 960 at 13° from a, with a harmonic mean of 14.8. Their density-of-states mass, with all bands and valleys, is 14.4 mₑ. At the edge's own wavevector, the next band of its spin lies 0.02 eV higher. Among the states within 0.1 eV of the edge, that vertical distance falls to zero.", "Holes: 8.99 mₑ at 11° from the normal to the ab plane, 11.3 along b and 64 at 11° from a, with a harmonic mean of 13.9. Their density-of-states mass, with all bands and valleys, is 10.1 mₑ. At the edge's own wavevector, the next band of its spin lies 0.07 eV lower. Among the states within 0.1 eV of the edge, that vertical distance falls to zero.", "The gap of these bands, 0.79 eV, is well under HSE06's, 2.57, so their edges may be other states than the real ones, or have other shapes.", "The magnetic cell is twice as large as the crystal's primitive cell. That folds the bands, so the next band can be the same one, brought from another wavevector.", "The remaining notes are on the crystal's structure and ground state.", "Without a U, the gap in r²SCAN of a compound with moments on an open d shell can be several times too narrow."], "on_the_method": {"known_error": "We have no test on magnets or on bands as narrow as its electrons' and holes', whose masses depend strongly on the functional, and whose real carriers often hop as small polarons."}}, "run_times": {"this_property": ["r²SCAN single point with band energies, 9 runs (44 atoms, 72 k-points, spin-polarised): from 70 s (bands at 1 k-point) to 6.0 min (bands at 160 k-points) on 16 vCPUs (AMD EPYC), summing to 34 min.", "BoltzTraP2, band interpolation and Boltzmann transport (44 atoms, 32 bands, 240 irreducible k-points): 10 s on 4 vCPUs (AMD EPYC).", "Together these used 9.0 vCPU-hours."]}}